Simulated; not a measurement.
{"formula": "YAu2O4", "space_group": "C2/c", "property": "magnetic ground state among collinear orders", "method": {"name": "r²SCAN", "program": "dft", "known_error": "On insulators without a U in our tests, it told rightly whether a magnet has a net moment or is an antiferromagnet in 124 of 135, missed measured ordered moments by 0.4 μB on average, and gave an order to 9 of 22 that really have none. Its competing phases and elements may have used one too. Put on one zero, their energies agreed within 0.13 meV per atom in nine of ten, but about one magnetic run in fifty ended in another state."}, "notes": ["The moments are spins alone, and a site's is that within a sphere whose radius is about 0.4 of its atom's shortest bond.", "A label such as Au1 counts that element's sites, in the structure's order.", "The values with spin–orbit coupling rest on a further run, with no atom moved and the spins started along c. All the others leave it out."], "caution": "Some of these results are doubtful; see the notes after them.", "values": {"magnetic_order": "antiferromagnetic", "kind_of_order_is_decided_in_this_method": true, "net_moment_μB_per_formula_unit": 0.0, "site_moments_μB": {"Au1": [0.44, -0.44], "O1": [0.11, -0.11], "O2": [0.12, -0.12]}, "with_spin_orbit": {"sizes_of_spin_moments_μB": {"Au": {"from": 0.0, "to": 0.44}}}, "without_it_on_the_same_k_points": {"sizes_of_spin_moments_μB": {"Au": {"from": 0.0, "to": 0.44}}}, "list_of_orders": [{"order": "the ground state's order (spins opposed in all of the Au1–Au1 pairs at 2.96 Å, none at 5.85 Å and all at 6.50 Å)", "energy_meV_per_magnetic_atom": -11.0}, {"order": "spins opposed in all of the Au1–Au1 pairs at 2.96 Å, all at 5.85 Å and none at 6.50 Å", "energy_meV_per_magnetic_atom": -8.2}, {"order": "spins opposed in half of the Au1–Au1 pairs at 2.96 Å, half at 5.85 Å and none at 6.50 Å", "energy_meV_per_magnetic_atom": -7.1}, {"order": "spins opposed in none of the Au1–Au1 pairs at 2.96 Å, half at 5.85 Å and half at 6.50 Å", "energy_meV_per_magnetic_atom": -6.8}, {"order": "parallel spins", "energy_meV_per_magnetic_atom": 0}]}, "structure": {"cell": {"a": 8.311, "b": 10.007, "c": 5.926, "beta": 133.02}, "sites": [["Y", "4e", 0, 0.3756, 0.25], ["Au", "4a", 0, 0, 0], ["Au", "4c", 0.25, 0.25, 0], ["O", "8f", 0.1749, 0.1832, 0.2383], ["O", "8f", 0.1795, 0.4275, 0.0788]], "relaxed_in": "r²SCAN", "starting_structure": "a guess, made by putting other elements into another crystal's structure, and relaxing or resizing it with learned potentials"}, "ground_state": {"method": "r²SCAN", "program": "dft", "energy_above_hull_meV_per_atom": 35}, "notes_on_the_results": {"notes": ["By their coarse meshes of k-points, the list's energies can be several meV off.", "Spins are opposed in all of the Au1–Au1 pairs at 2.96 Å. The spins form alternating (1 0 −1) layers, 3.0 Å apart.", "This is the lowest state found from nine collinear starts. The list's distances and energies, per magnetic atom, are from rougher runs with fewer k-points, on the structure relaxed from parallel spins. With the full k-points, and relaxed only where that promised a gain, this state lies 11.0 meV per magnetic atom below parallel spins. Relaxing this order promised next to no gain, so its structure is the one to which the parallel start relaxed. The list leaves out further states, from −6.4 up. The atoms that count as magnetic here are half of the Au.", "Without a U, the gap in r²SCAN of a compound with moments on an open d shell can be several times too narrow."]}}